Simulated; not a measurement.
{"property": "segregation of a dopant, solute or vacancy to a planar fault", "host": "Ge", "host_structure": "diamond-cubic", "fault": "coherent twin boundary on (1 1 1)", "guest": "Te on a site of Ge, neutral", "series": ["Guests on sites of Ge at the coherent twin boundary on (1 1 1) in diamond-cubic Ge"], "definition": "A segregation energy is that of the cell with the guest at a site, less that with it at the reference, 7.8 Å from the fault's middle. A negative one means that the fault binds the guest. The record is for this charge alone, which needn't be the stable one.", "method": "r²SCAN in VASP 6.6.1, with plane waves and PAW, in a fixed periodic cell of 240 sites, in which the faults lie 16 Å apart and the guest 13.9 Å from its images. The learned potential PET-MAD, which knows no charge, relaxed 20 starts, with the guest or its neighbours pushed off each site. r²SCAN relaxed every atom, from each ideal site, and from six pushes of the guest or a neighbour, shaken and without symmetry. It took the PAW files Ge and Te_GW, and our own optimiser moved the atoms. Any Bader charges are critic2's, on VASP's grid, and any moments are within the PAW spheres. The plane waves had a cutoff of 350 eV, with Gaussian smearing of 0.01 eV, and energies are taken to zero width. The k-mesh was 2×2×1, shifted off Γ. Each final structure was run with and without spin, unless it had closed shells and a gap of over 0.4 eV, and the lower state kept. HSE06 and PBEsol repeated the main sites as single points on r²SCAN's structures, at 350 and 350 eV. The structures were scaled by 1.004 for PBEsol, which brings the pure host to that functional's own volume. HSE06 began from r²SCAN's spin, at the one k-point (¼, ¼, ¼) and with a coarser grid for the orbitals, and its energies add r²SCAN's change from those to its own mesh and grid. There is no spin–orbit coupling, and no vibration or temperature. Neighbours are listed out to 3.00 Å, or to 1.22 times the nearest one's distance if that is more. The clean fault's and the perfect crystal's values are from smaller cells, with their own meshes and cutoffs.", "known_errors": "No segregation energy has been checked against a measurement. Wider or longer cells moved ten guests' energies by 0.003 eV (3%) on average, and at most by 0.019. A search with about three times the starts, and harder shakes, changed one of 32 cases drawn at random by over 0.01 eV: an interstitial H, by 0.08. None of those guests had a lone pair. Any checks and tests that are quoted were made in another program, our DFT code, on like cells. On 33 cases in semiconductors, the two programs' segregation energies differed on average by 0.005 eV (2%) in r²SCAN and 0.004 (2%) in HSE06, and at most by 0.04 of 1.5 eV.", "doubts": ["Some of these results are doubtful; see the notes after them."], "segregation_energy_on_the_site_nearest_the_fault's_middle_eV": {"r2SCAN": -0.121, "HSE06": -0.114, "PBEsol": -0.112}, "agreement": "The methods agree on the sign. They span 0.009, or 8% of their mean size.", "lowest_site_near_the_fault": {"height_ang": -2.06, "segregation_energy_eV": {"r2SCAN": -0.271, "HSE06": -0.402, "PBEsol": -0.195}}, "sites": [{"height_ang": -1.24, "segregation_energy_eV": {"r2SCAN": -0.121, "HSE06": -0.114, "PBEsol": -0.112}, "r2SCAN": {"without_the_guest": {"stacking": "hexagonal", "neighbours_ang": "3 Ge at 2.460, 1 Ge at 2.479"}, "neighbours_ang": "1 Ge at 2.746, 2 Ge at 2.751, 1 Ge at 2.770", "move_off_the_site_ang": 0.03, "bader_charge_e": -0.2, "gap_on_a_mesh_that_misses_the_band_edges_eV": 0.14}}, {"height_ang": -2.06, "segregation_energy_eV": {"r2SCAN": -0.271, "HSE06": -0.402, "PBEsol": -0.195}, "r2SCAN": {"without_the_guest": {"stacking": "cubic", "neighbours_ang": "4 Ge at 2.459"}, "neighbours_ang": "2 Ge at 2.686, 1 Ge at 2.691", "move_off_the_site_ang": 0.2, "bader_charge_e": -0.2, "gap_on_a_mesh_that_misses_the_band_edges_eV": 0.78}}, {"height_ang": -4.52, "segregation_energy_eV": {"r2SCAN": 0.054}, "r2SCAN": {"without_the_guest": {"stacking": "cubic", "neighbours_ang": "4 Ge at 2.458"}, "neighbours_ang": "1 Ge at 2.733, 3 Ge at 2.753", "move_off_the_site_ang": 0.01, "bader_charge_e": -0.2, "gap_on_a_mesh_that_misses_the_band_edges_eV": 0.11}}, {"height_ang": -5.33, "segregation_energy_eV": {"r2SCAN": 0.039}, "r2SCAN": {"without_the_guest": {"stacking": "cubic", "neighbours_ang": "4 Ge at 2.459"}, "neighbours_ang": "4 Ge at 2.753", "move_off_the_site_ang": 0.0, "bader_charge_e": -0.2, "gap_on_a_mesh_that_misses_the_band_edges_eV": 0.1}}, {"height_ang": -7.79, "role": "the reference", "stands_at_eV": 0.0, "r2SCAN": {"without_the_guest": {"stacking": "cubic", "neighbours_ang": "4 Ge at 2.459"}, "neighbours_ang": "1 Ge at 2.745, 3 Ge at 2.753", "move_off_the_site_ang": 0.0, "bader_charge_e": -0.2, "gap_on_a_mesh_that_misses_the_band_edges_eV": 0.16}}], "change_in_the_fault's_energy_for_each_percent_of_those_sites_mJ_per_m2": {"about": "It's an estimate for dilute guests spread at random, with no segregation. One part sums the energies on the 6 atomic planes of Ge nearest the fault, and is uncertain by about 2.7, from the reference alone. The other is from the clean fault's energies in our DFT code under biaxial strains of ±2%, as each per cent changes the lattice by +0.312%, taken as alike along all axes.", "r2SCAN": -6.2, "its_parts": {"from_the_sites": -7.8, "from_the_lattice": 1.6}}, "relaxation_volume_at_the_reference_from_the_cell's_pressure_r2SCAN_ang3": 21.5, "clean_fault_r2SCAN": {"energy_mJ_per_m2": 33.8, "expansion_along_the_normal_ang": 0.009, "volume_for_each_site_ang3": 22.92}, "perfect_crystal_r2SCAN": {"space_group": "Fd-3m (227)", "unstrained_cell_to_which_the_indices_refer": {"a_ang": 5.68, "b_ang": 5.68, "c_ang": 5.68, "alpha": 90.0, "beta": 90.0, "gamma": 90.0}, "bulk_modulus_at_fixed_shape_and_sites_GPa": 73, "unstrained_gap_on_its_own_denser_mesh_eV": 0.37}, "structures_r2SCAN": {"about": "The atoms are those nearest the guest, in Å from it, with z along the fault's normal.", "cell_ang": [[12.049, -6.957, 0.0], [0.0, 13.913, 0.0], [0.0, 0.0, 32.812]], "at_a_height_of_-1.24_ang": ["Te 0.000 0.000 0.000", "Ge 2.241 1.294 -0.920", "Ge 0.016 -2.590 -0.926", "Ge -2.236 1.308 -0.926", "Ge 0.016 0.009 2.770", "Ge 0.010 -2.366 3.306", "Ge -2.044 1.192 3.306", "Ge -2.042 -3.521 -0.014", "Ge -4.071 -0.008 -0.014", "Ge 2.070 1.195 3.311", "Ge 2.031 3.543 -0.011", "Ge 4.084 -0.013 -0.011", "Ge 2.061 -3.531 -0.013", "Ge -2.027 3.550 -0.013", "Ge 2.028 1.171 -3.355", "Ge 0.007 -2.339 -3.357", "Ge -2.022 1.175 -3.357"], "at_the_reference": ["Te 0.000 0.000 0.000", "Ge 0.008 0.001 2.745", "Ge 2.246 1.295 -0.921", "Ge 0.006 -2.594 -0.921", "Ge -2.246 1.302 -0.923", "Ge -4.070 -0.017 0.010", "Ge -2.047 -3.519 0.010", "Ge 2.023 3.534 0.012", "Ge 4.073 -0.018 0.012", "Ge -2.045 -1.183 3.322", "Ge -2.025 3.538 0.011", "Ge 2.021 1.165 -3.344", "Ge 2.052 -3.525 0.010", "Ge -0.002 -2.342 -3.344", "Ge 0.003 2.370 3.325", "Ge -2.030 1.168 -3.346", "Ge 2.056 -1.186 3.326"]}, "notes_on_the_results": {"doubts": ["The two farthest sites differ by 0.039 eV, or 14% of the largest energy near the fault, so the reference is that uncertain.", "At some sites the cell has almost no gap, so a level is partly filled, and the guest needn't have the cell's charge.", "The lowest form found isn't the same at every site, so a lower one may have been missed at some."]}, "run_times": ["r²SCAN relaxation of the perfect crystal, in VASP (2 atoms): 169 s on 16 vCPUs (AMD EPYC).", "r²SCAN relaxation of a fault, with single points of it and of the perfect crystal, in VASP (20 atoms): 282 s on 32 vCPUs (AMD EPYC).", "a search of a guest's sites and forms on the learned potential PET-MAD (240 atoms): 103 s on 16 vCPUs (AMD EPYC).", "r²SCAN runs of the wide cell without a guest, in VASP, 2 runs (240 atoms): 667 to 3,998 s each on 32 vCPUs (AMD EPYC).", "r²SCAN relaxation and single point of a guest at one site, in VASP, 35 runs (240 atoms): 2,515 to 8,532 s each on 32 vCPUs (AMD EPYC, Intel Xeon).", "HSE06 single points on r²SCAN's structures, in VASP, 3 runs (240 atoms): 4,350 to 6,412 s each on 32 vCPUs (AMD EPYC).", "PBEsol search for the perfect crystal's volume, in VASP (2 atoms): 15 s on 16 vCPUs (AMD EPYC).", "PBEsol single points on r²SCAN's structures, in VASP, 3 runs (240 atoms): 478 to 1,860 s each on 32 vCPUs (AMD EPYC)."]}